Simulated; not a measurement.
{"reaction": "ScBr3 + AlH(CH3)2 → ScHBr2 + Al(CH3)2Br", "what": "Exchange of ligands in the gas: Br on Sc changes places with H on the Al of AlH(CH3)2.", "about": "One reaction of two uncharged molecules in the gas. The first is a precursor for atomic layer or chemical vapour deposition, a fragment of one or the product of its earlier exchanges, and the other a co-reactant, etchant, by-product or radical that it may meet. Such reactions run where doses overlap, and are only analogues of those on a surface. The reaction was listed by rule, so the same pair may react faster in another way, and its molecules may never have been made. Each is taken as a monomer, though some, such as BH3 and many of Al's, dimerise. Formulas show which atoms are joined, and no multiple bonds.", "method": {"program": "PySCF 2.15.1, in Gaussian basis sets with density fitting. Elements beyond Kr have scalar-relativistic core potentials, and lighter ones no relativity.", "search": "The learned potential OrbMol-v2 searched each molecule's shapes, conformers and spins. It sought the path from random guesses with the bonds half made, and by drawing the free molecules together, and followed each saddle down on both sides. Isomers of one complex are taken to interconvert freely.", "structures": "The lowest few forms of each molecule and the lowest path's saddles were relaxed in ωB97X-D3(BJ), in def2-TZVP with def2-SVP on C and H. So were that path's intermediates, and the reactants' complex and the deepest one where the potential binds them by over 34 kJ/mol, in one whole spin. That functional also gave the harmonic vibrations (by finite differences), the dipoles, the Mayer bond orders and the Hirshfeld charges, whose free atoms are spherical, spin-restricted Hartree–Fock ones.", "energies": "Single points on those structures in def2-TZVPD, with no counterpoise correction. ωB97M-V is the main method, and each molecule has the spin that is lowest in it. Open shells are unrestricted, and so is a singlet saddle, pair's complex or molecule with a partly filled d shell, where ωB97X-D3(BJ) finds that lower. Those states were tested for stability only in that functional, from which the others start. The d⁰ molecules of Cr, Ru and Os were tested too, unless a doubt says otherwise, but are taken as open shells only where all four functionals prefer that by 8 kJ/mol or more, since exact exchange favours it. Other singlet molecules are restricted and untested. r²SCAN has no exact exchange, and usually puts barriers too low. Spin–orbit coupling is left out, but for the levels of free O, OH and halogen atoms, which are from separate first-order PBE0 runs in our DFT code.", "CCSD(T)": "On restricted Hartree–Fock orbitals with a frozen core, in def2-TZVPP, plus MP2's change on going to def2-QZVPP. It isn't extrapolated to a complete basis. Transition metals' outer s and p shells, and the d shells of Ga to Br and In to I, are correlated in these valence bases with no counterpoise correction, which overbinds their saddles and complexes (by up to 26 kJ/mol, or 39%, in a few tests in MP2).", "thermal_terms": "Ideal gases at 1 bar, of rigid rotors with unscaled harmonic vibrations, each in one conformer. The entropy of modes under about 100 cm⁻¹ is damped by Grimme's formula. All the methods share these terms.", "rates": "Transition-state theory from the free reactants over each saddle, with Eckart's tunnelling. That is in series with their meeting, as hard spheres 5 Å across, and with the products' parting, by detailed balance with such a meeting (or for a single product, with its falling apart at kT/h). They're forward rates, in the limit of high pressure, with any complex in a steady state. An error of 10 kJ/mol changes one eightfold at 300 °C. The shared entropies' error can be tenfold too, and isn't in the spread."}, "known_errors": ["Against measurements on small molecules, ωB97M-V missed three of our five marks. Its reaction enthalpies are off by 7 kJ/mol on average (8%) in 27 cases with no transition metal, which passed, and by 20 (24%) in 14 with one, which missed. Its 16 rates of abstraction are off threefold on average, which passed. Its 12 other rates are off twentyfold, and their changes between like cases by 106%, which missed. The worst are its only two of transition metals: Ti(NMe2)4 with NH3 is ten million times too slow, for no known reason, and Fe(CO)4 with H2, which changes spin, 20,000 times too fast. Its 20 activation energies are off by 7 kJ/mol (42%), which missed. In that order CCSD(T), which lacks that Ti case, is off by 6%, 16%, elevenfold, eightfold and 21%. Four more cases have no calculated rate. Nearly all the rates are of silanes and germanes, and none is of Mo, W, Ru, Rh or Ir, nor of an exchange between centres, a silylation, an addition to an oxo or a transfer of O.", "In 47 random cases with a rate, most of them small, a separate search from other random starts gave one over ten times higher in 1 (2%), by 300,000 times, and over ten times lower in 2.", "DFT refines only the potential's lowest saddle for a stage, unless that fails. "], "molecules": {"ScBr3": {"spin": "singlet", "reacting_bonds": ["Sc–Br 2.41 Å, order 1.12"], "charges_e": ["Sc +0.59"], "dipole_D": 0.01, "symmetry_number": 6}, "AlH(CH3)2": {"spin": "singlet", "reacting_bonds": ["Al–H 1.59 Å, order 0.94"], "charges_e": ["Al +0.55"], "dipole_D": 0.75, "symmetry_number": 2}, "ScHBr2": {"spin": "singlet", "reacting_bonds": ["Sc–H 1.78 Å, order 0.97"], "charges_e": ["Sc +0.65"], "dipole_D": 0.44, "symmetry_number": 2}, "Al(CH3)2Br": {"spin": "singlet", "reacting_bonds": ["Al–Br 2.27 Å, order 1.12"], "charges_e": ["Al +0.55"], "dipole_D": 2.3, "symmetry_number": 2}}, "reaction_enthalpy_at_298_K_kJ_mol": {"ωB97M-V": 43.4, "PW6B95-D3(BJ)": 52.5, "PBE0-D3(BJ)": 51.3, "r²SCAN-D4": 55.8, "CCSD(T)": 55.2, "range": "12.4 kJ/mol, 24% of their mean size", "signs": "agree"}, "of_which_zero_point_kJ_mol": -2.0, "reaction_entropy_at_298_K_J_mol_K": 14.4, "ωB97M-V_reaction_free_energy_at_1_bar_kJ_mol": {"100 °C": 37.6, "200 °C": 35.3, "300 °C": 33.0, "400 °C": 30.5}, "paths": [{"whole_spin": "singlet", "tries": 64, "path": "The lowest found. A lower one may exist.", "stages": [{"no_barrier": "On the potential the free reactants can fall together into an intermediate with both the old and the new bonds with no barrier. ωB97X-D3(BJ) single points at 23 places on that approach, from +1 to -188 kJ/mol over those molecules in their lowest spins, show none over 4 kJ/mol, though one between two of them wouldn't show, and that functional and basis tend to bind more than ωB97M-V does."}, {"no_barrier": "On the potential the free products can fall together into an intermediate with both the old and the new bonds with no barrier. ωB97X-D3(BJ) single points at 22 places on that approach, from +1 to -243 kJ/mol over those molecules in their lowest spins, show none over 4 kJ/mol, though one between two of them wouldn't show, and that functional and basis tend to bind more than ωB97M-V does."}], "lowest_complexes_found": [{"what": "an intermediate with both the old and the new bonds", "enthalpy_over_the_free_reactants_at_298_K_kJ_mol": {"ωB97M-V": -151.8, "PW6B95-D3(BJ)": -155.1, "PBE0-D3(BJ)": -157.6, "r²SCAN-D4": -154.0, "range": "5.8 kJ/mol, 4% of their mean size", "signs": "agree"}, "entropy_at_298_K_J_mol_K": -164.6, "parting": ["Sc–Br 2.54 Å, order 0.72", "Al–H 1.71 Å, order 0.43"], "forming": ["Sc–H 1.92 Å, order 0.52", "Al–Br 2.51 Å, order 0.49"], "other_bonds_between_the_two": ["Sc–Al 3.05 Å, order 0.20"], "charge_on_the_first_reactants_atoms_e": 0.0}, {"what": "the reactants' complex", "enthalpy_over_the_free_reactants_at_298_K_kJ_mol": {"ωB97M-V": -135.0, "PW6B95-D3(BJ)": -139.2, "PBE0-D3(BJ)": -141.9, "r²SCAN-D4": -139.7, "range": "6.9 kJ/mol, 5% of their mean size", "signs": "agree"}, "entropy_at_298_K_J_mol_K": -181.4, "parting": ["Sc–Br 2.53 Å, order 0.73", "Al–H 1.58 Å, order 0.97"], "forming": ["Sc–H 4.14 Å, order 0.00", "Al–Br 2.50 Å, order 0.50"], "other_bonds_between_the_two": ["Sc–C 2.25 Å, order 0.59"], "charge_on_the_first_reactants_atoms_e": -0.03}]}], "rates": {"no_saddle": "The methods enter only by the reaction's free energy, so their agreement says nothing of the rate's error.", "°C": [100, 200, 300, 400], "log10_rate_constant_cm3_per_molecule_and_s": {"ωB97M-V": [-14.9, -13.5, -12.5, -11.9], "PW6B95-D3(BJ)": [-16.1, -14.5, -13.4, -12.6], "PBE0-D3(BJ)": [-16.0, -14.3, -13.2, -12.5], "r²SCAN-D4": [-16.6, -14.8, -13.7, -12.8], "CCSD(T)": [-16.5, -14.8, -13.6, -12.8], "range": [1.7, 1.3, 1.2, 0.9]}, "ωB97M-V_log10_chance_per_collision": [-5.4, -4.0, -3.1, -2.5], "ωB97M-V_limited_at_300_°C_by": "the products' parting, so this is only a ceiling, and the need to line up can make the real rate far lower"}, "doubts": ["Some of these results are doubtful; see the notes after them."], "notes_on_the_results": {"doubts": ["At 100 °C and 1 bar a complex's free energy in ωB97M-V is 90 kJ/mol under both the free reactants' and the products'. So once collisions have cooled it the pair can be held there, and the products may come far more slowly than this rate, which counts only free reactants."]}, "run_times": ["search over shapes, conformers and spins, with the learned potential OrbMol-v2, 4 runs (4 to 10 atoms): 11 to 22 s each on 4 vCPUs (AMD EPYC, Intel Xeon).", "ωB97X-D3(BJ) relaxations and vibrations, and single points in four functionals, in PySCF (4 atoms): 132 s on 8 vCPUs (AMD EPYC).", "ωB97X-D3(BJ) relaxations and vibrations, and single points in four functionals, in PySCF, 3 runs (4 to 10 atoms): 103 to 243 s each on 4 vCPUs (AMD EPYC).", "search for a reaction's path, with the learned potential OrbMol-v2 (14 atoms): 137 s on 16 vCPUs (Intel Xeon).", "ωB97X-D3(BJ) single points along a path, in PySCF, 2 runs (14 atoms): 507 to 631 s each on 8 vCPUs (AMD EPYC).", "ωB97X-D3(BJ) relaxation of a complex, its vibrations, and single points in four functionals, in PySCF, 2 runs (14 atoms): 1,338 to 1,710 s each on 8 vCPUs (AMD EPYC).", "CCSD(T) in a triple-zeta basis, and MP2 in that and a quadruple-zeta one, in PySCF, 3 runs (4 to 10 atoms): 116 to 348 s each on 8 vCPUs (AMD EPYC).", "CCSD(T) in a triple-zeta basis, and MP2 in that and a quadruple-zeta one, in PySCF (10 atoms): 158 s on 4 vCPUs (AMD EPYC)."]}